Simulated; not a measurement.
{"material": "Fd-3m Ca₂Ta₂O₇(110) on P4₂/mnm PbO₂(110)", "family": "junctions of semiconductors and insulators", "design": {"substrate": "PbO2", "film": "Ca2Ta2O7", "fit": 1}, "method": "Our DFT code. r²SCAN+rVV10 with PAW at 480 eV and a dipole correction, on two stoichiometric slabs that meet at one interface, in vacuum. A metal's slab is about 12 Å thick, and another's about 18 to 22 Å, or less in the densest crystals. The learned potential PET-MAD, with D3, thins the strained film, relaxes each slab's far face, and searches the placings of a few stored endings. It moves a magnetic metal, and some other magnets, only as a whole, and those thin as a usual metal does. For up to three pairs of endings, DFT then relaxes up to 6 Å on each side of the interface, with the rest of the film rigid, and the same atoms of each slab alone. The values are those of the pair with the highest work of separation less the cost of its two cuts, which is the potential's less what the bare slabs gain in DFT. Band edges are the unstrained bulk crystals' in HSE06, plus spin–orbit shifts from r²SCAN in VASP where an element is as heavy as Cu (in a magnet, only with Se, Br, Te or I). They are lined up by the atoms' potentials in each slab's middle, and followed to the interface along any field there. Where a metal's carriers enter r²SCAN's own bands, they are read just behind the relaxed atoms. The crystals were relaxed once beforehand in VASP's r²SCAN+rVV10, and PET-MAD ranked their faces.", "check_against_measurements": {"summary": "The valence offsets were compared with published measurements on 103 pairs, whatever face was measured, and the conduction offsets on 40, many of them derived from measured gaps. They were 0.91 and 0.93 eV off (root mean square). Half of the valence offsets were within 0.38 eV, but 19 missed by over 1 eV, and the worst by 3.9 eV. Sorted afterwards, those with a face that is said to be made neutral by a partly filled plane, or with a warning of a field, did no better than predicting no change, and those with a gap of over 6 eV were about 1.2 eV off. The work and the dipole are unchecked. About a fifth of the library was added after this comparison: most of its magnets, ordered alloys and semimetals, every crystal of over 24 atoms, and those with Pr, Nd or a noble gas.", "properties": {"valence offset": {"bar": "missed, with a mean error in a change of 0.92 eV, against a bar of 0.35 and 1.76 for predicting no change", "least_change_taken_as_resolved": "0.95 eV"}, "conduction offset": {"bar": "missed, with a mean error in a change of 0.70 eV, against a bar of 0.35 and 1.42 for predicting no change", "least_change_taken_as_resolved": "0.95 eV"}}}, "known_limit": "Our DFT code often warns that a k-mesh, which is shifted off Γ, lacks the crystal's symmetry. For 107 bulk crystals with that warning, the HSE06 gaps were within 0.1 eV of VASP's. Its effect on the slabs is untested.", "no_result": "PbO₂ has no gap in HSE06 with spin–orbit coupling.", "run_times": ["r²SCAN+rVV10 potentials and edges of a bulk crystal in our DFT code, 2 runs (6 to 22 atoms): 8 to 19 s each on 16 vCPUs (AMD EPYC, Intel Xeon).", "HSE06 band edges of a bulk crystal in our DFT code (6 atoms): 9 s on 16 vCPUs (AMD EPYC).", "HSE06 band edges of a bulk crystal in our DFT code (22 atoms): 15 s on 60 vCPUs (Intel Xeon).", "structure search with the learned potential PET-MAD and D3 (236 atoms): 555 s on 16 vCPUs (Intel Xeon)."]}